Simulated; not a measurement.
{"material": "P6₃mc AlN(10-10) on Pbcn ZnTa₂O₆(010)", "family": "junctions of semiconductors and insulators", "design": {"substrate": "ZnTa2O6", "film": "AlN", "fit": 1}, "method": "Our DFT code. r²SCAN+rVV10 with PAW at 480 eV and a dipole correction, on two stoichiometric slabs that meet at one interface, in vacuum. A metal's slab is about 12 Å thick, and another's about 18 to 22 Å, or less in the densest crystals. The learned potential PET-MAD, with D3, thins the strained film, relaxes each slab's far face, and searches the placings of a few stored endings. It moves a magnetic metal, and some other magnets, only as a whole, and those thin as a usual metal does. For up to three pairs of endings, DFT then relaxes up to 6 Å on each side of the interface, with the rest of the film rigid, and the same atoms of each slab alone. The values are those of the pair with the highest work of separation less the cost of its two cuts, which is the potential's less what the bare slabs gain in DFT. Band edges are the unstrained bulk crystals' in HSE06, plus spin–orbit shifts from r²SCAN in VASP where an element is as heavy as Cu (in a magnet, only with Se, Br, Te or I). They are lined up by the atoms' potentials in each slab's middle, and followed to the interface along any field there. Where a metal's carriers enter r²SCAN's own bands, they are read just behind the relaxed atoms. The crystals were relaxed once beforehand in VASP's r²SCAN+rVV10, and PET-MAD ranked their faces.", "check_against_measurements": {"summary": "The valence offsets were compared with published measurements on 103 pairs, whatever face was measured, and the conduction offsets on 40, many of them derived from measured gaps. They were 0.91 and 0.93 eV off (root mean square). Half of the valence offsets were within 0.38 eV, but 19 missed by over 1 eV, and the worst by 3.9 eV. Sorted afterwards, those with a face that is said to be made neutral by a partly filled plane, or with a warning of a field, did no better than predicting no change, and those with a gap of over 6 eV were about 1.2 eV off. The work and the dipole are unchecked. About a fifth of the library was added after this comparison: most of its magnets, ordered alloys and semimetals, every crystal of over 24 atoms, and those with Pr, Nd or a noble gas.", "properties": {"valence offset": {"bar": "missed, with a mean error in a change of 0.92 eV, against a bar of 0.35 and 1.76 for predicting no change", "least_change_taken_as_resolved": "0.95 eV"}, "conduction offset": {"bar": "missed, with a mean error in a change of 0.70 eV, against a bar of 0.35 and 1.42 for predicting no change", "least_change_taken_as_resolved": "0.95 eV"}}}, "no_result": "The band edges of bulk ZnTa₂O₆ couldn't be calculated, so no DFT was run on the interface. The electrons did not reach self-consistency.", "run_times": ["r²SCAN+rVV10 potentials and edges of a bulk crystal in our DFT code, 2 runs (4 to 36 atoms): 4 to 16 s each on 16 vCPUs (AMD EPYC, Intel Xeon).", "HSE06 band edges of a bulk crystal in our DFT code (36 atoms): 21 s on 60 vCPUs (AMD EPYC).", "a step, with no result: 999 s on 16 vCPUs (AMD EPYC).", "HSE06 band edges of a bulk crystal in our DFT code (4 atoms): 8 s on 16 vCPUs (Intel Xeon).", "structure search with the learned potential PET-MAD and D3 (192 atoms): 561 s on 16 vCPUs (AMD EPYC)."]}